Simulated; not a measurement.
{"formula": "Fr2Cu2VTe4", "space_group": "C222", "property": "orbital make-up of the electronic states", "method": {"name": "r²SCAN+rVV10, with Löwdin's projections of the states", "program": "our DFT code", "known_error": "In our tests on 61 crystals, our DFT code and VASP agreed within 0.05 eV on a centre and 1 point on a share nine times in ten, but another choice of orbitals often changes a share by 10 to 60% of itself, and typically moves a centre by 0.1 eV, or by 0.3 for an early metal's d and 0.7 for a metal's p."}, "notes": ["Our DFT code projects the states on free atoms' orbitals, made orthogonal by Löwdin's method, and our own script averages over energy, so counts and shares are approximate.", "A shell's centre is the mean energy of the middle 80% of its filled states, over all its element's atoms, and its marks are the means around their 10% and 90% points. Its count includes its share of the bonds, so a formally empty shell has one too.", "Energies are from the Fermi level, and states are counted down to −12 eV, or −17 for V 3d, Te 5s and Te 5p. A shell may have gaps between its marks, so its centre is a mean and needn't be a level. Weight in a distant band can pull a mark far out, and the centre too.", "Densities of states are of both spins, and are converged to about 5%, except beside narrow peaks and in dips. Those at the Fermi level are averaged over about 0.1 eV, so beside a steep edge they take in its tail.", "The empty d shell of Fr isn't projected on, though those of Ca, Sr and Ba are. So the other atoms' figures take in part of that weight, and can read up to about a fifth higher than they would beside one of those three.", "The rest of the states lies in shells that aren't named, such as most elements' outer s, or in no orbital, as between the atoms. Most metals' empty p shells aren't projected on, so their neighbours' counts and shares take in part of that weight.", "These states are calculated without spin–orbit coupling, which would split Te 5p.", "The remaining notes are on the crystal's structure and ground state.", "Nearly all the compounds of Fr from which the hull is built are copies of like elements' compounds, so a missing competing phase is likelier than usual.", "r²SCAN+rVV10 can give a metal moments that are too large, or that the real one lacks, and can choose the wrong order."], "caution": "The crystal's structure or ground state is in some doubt; see the notes after the results.", "structure": {"cell": {"a": 6.201, "b": 15.248, "c": 6.2}, "sites": [["Fr", "4k", 0.25, 0.25, 0.2549], ["Cu", "2a", 0, 0, 0], ["Cu", "2c", 0.5, 0, 0.5], ["V", "2b", 0, 0.5, 0], ["Te", "8l", 0.247, 0.4076, 0.7538]], "relaxed_in": "r²SCAN+rVV10", "starting_structure": "a guess, made by putting other elements into another crystal's structure, with its cell estimated from like compounds, by learned potentials and a fit to DFT's volumes"}, "values": {"filled_shells": {"Cu 3d": {"electrons_per_atom": 9.8, "centre_eV": -2.59, "lower_mark_eV": -3.6, "upper_mark_eV": -1.4}, "V 3d": {"electrons_per_atom": 3.8, "centre_eV": -1.9, "lower_mark_eV": -4.2, "upper_mark_eV": -0.2}, "Te 5s": {"electrons_per_atom": 1.8, "centre_eV": -11.4, "lower_mark_eV": -11.9, "upper_mark_eV": -9.1}, "Te 5p": {"electrons_per_atom": 4.8, "centre_eV": -2.83, "lower_mark_eV": -4.6, "upper_mark_eV": -0.9}}, "states_at_the_fermi_level_per_eV_per_atom": 0.27, "mean_states_per_eV_per_atom_in_ranges_from_the_fermi_level": {"−1.5 to 0 eV": 0.56, "−0.3 to 0 eV": 0.31, "0 to 0.3 eV": 0.31, "0 to 1.5 eV": 0.37}, "shares_at_the_fermi_level_percent": {"V 3d": 55, "Te 5p": 31, "Cu 3d": 9, "Te 5s": 1, "the rest": 5}, "states_at_the_fermi_level_per_eV_per_atom_of_its_element": {"Cu 3d": 0.11, "V 3d": 1.34, "Te 5s": 0.004, "Te 5p": 0.19}}, "ground_state": {"method": "r²SCAN+rVV10", "program": "our DFT code", "energy_above_hull_meV_per_atom": 0, "magnetic_order": "ferromagnetic", "kind_of_order_is_decided_in_this_method": false}, "notes_on_the_results": {"notes": ["Within 1.5 eV of the Fermi level the density of states, per eV and atom and averaged over about 0.1 eV, is highest (1.05) at −0.75 eV. It stays above half of that from −1.33 to −0.63 eV. Within 1.5 eV of the Fermi level it is lowest (0.069) at +0.50 eV.", "The remaining notes are on the crystal's structure and ground state.", "The magnetic order is undecided, since the lowest states are too close to rank with confidence."]}, "run_times": {"this_property": ["Our DFT code, r²SCAN+rVV10 single point with density of states (9 atoms, 6×6×6 k-mesh, 1,584-point k-mesh for the density of states, spin-polarised): 6.1 min on 16 vCPUs (Intel Xeon)."]}}